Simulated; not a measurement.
{"material": "P4₂/mnm IrO₂(100) on I4₁/amd TiO₂(101)", "family": "metals on semiconductors and insulators", "design": {"substrate": "TiO2 I4_1/amd", "film": "IrO2", "fit": 1}, "method": "One abrupt interface between two stoichiometric slabs in vacuum, at 0 K, with the film strained to the substrate. Indices are on the axes of each space group's standard setting. Each crystal was relaxed beforehand in r²SCAN+rVV10 in VASP. The learned potential PET-MAD ranked its faces and endings, and with D3 chose the arrangement, and but for magnetic metals and some other magnets set the film's thinning and inner displacements and each slab's far face, which DFT holds as they are. r²SCAN+rVV10 in our DFT code (PAW, 480 eV, dipole correction) relaxed up to 6 Å on each side of the interface, and the same atoms of each slab alone, for up to three pairs of endings. The values are those of the pair with the highest work of separation less the cost of its two cuts, which is the potential's less what the bare slabs gain in DFT. Band edges are those of the unstrained bulk crystals in HSE06, plus any spin–orbit shift from r²SCAN in VASP, lined up by the atoms' potentials in each slab's middle, and followed to the interface along any field there.", "check_against_measurements": {"summary": "The barriers were compared with published measurements on 249 pairs, whatever face was measured and with a pair's two barriers related by its measured gap, and were 0.45 eV off for electrons and 0.53 for holes (root mean square), with the largest misses on wide gaps. Their differences between two substrates under one metal beat predicting none, though for electrons only narrowly without the gaps of over 5 eV, but those between two metals on one substrate didn't: they were 0.44 eV off against 0.38, though 70% of those measured at 0.2 eV or more had the right sign. The works were compared with those of 62 pairs, mostly from liquid drops on ceramics or glass and then raised by 28% (the median by which the solid metals' calculated surface energies exceed their liquids' measured surface tensions), and were 0.76 J/m² too high on average, most of all on nitrides, SiC and diamond, and their differences were worse than predicting none (1.04 against 0.54 J/m²). The dipole is unchecked. Where two metals' barriers were calculated to differ by 0.65 eV or more, the measured difference was typically a third of that, so a ranking of metals is the calculation's, and may not hold in real contacts. The 25 electron barriers that were calculated at 0.6 eV or less, with 1.5 eV or more for holes, were 0.5 eV too low on average. About a fifth of the library was added after this comparison: most of its magnets, ordered alloys and semimetals, every crystal of over 24 atoms, and those with Pr, Nd or a noble gas. Eleven electron barriers with those metals, seven of them Cr's, were then 0.77 eV off, or 0.43 without Cr on BN, which was 2.2 eV too low. Three more were stopped unfinished.", "properties": {"electron barrier": {"bar": "missed, with an error in a change of substrate of 0.63 eV, against a bar of 0.40 and 1.31 for predicting no change", "least_change_taken_as_resolved": "0.65 eV"}, "hole barrier": {"bar": "missed, with an error in a change of substrate of 0.80 eV, against a bar of 0.40 and 1.71 for predicting no change", "least_change_taken_as_resolved": "0.8 eV"}}, "failed": {"a barrier's change between two metals on one substrate": "an error of 0.44 eV, against a bar of 0.40 and 0.38 for predicting no change", "work of separation": "an error in a change of 1.04 J/m², against a bar of 0.45 and 0.54 for predicting no change"}}, "known_limit": "Against measurements of liquid metals on crystals with a gap, this method's works of separation did worse than predicting no change. They are those of ideal, clean faces, and can be many times the measured ones, above all on diamond, SiC and nitrides. Our DFT code often warns that a k-mesh, which is shifted off Γ, lacks the crystal's symmetry. For 107 bulk crystals with that warning, the HSE06 gaps were within 0.1 eV of VASP's. Its effect on the slabs is untested.", "warnings": ["Nothing tests how far the two crystals would react in time, or whether this interface could be grown. Other faces, endings or oxygen contents can give very different values."], "substrate": {"formula": "TiO2", "space_group": "I4_1/amd", "lattice_lengths_A": [3.785, 3.785, 9.516], "face": "(101)", "cells_in_the_ending": 1, "outer_planes_before_relaxing": "O, TiO at 0.8 Å, TiO at 1.5 Å, O at 2.3 Å", "on_the_relaxed_bare_face": "each element's outermost atom lies at a depth of 0.0 Å for O and 0.8 Å for Ti", "hse06_gap_eV": 3.59, "r2scan_rvv10_gap_without_spin_orbit_coupling_eV": 2.48, "spin_orbit_coupling_included": false, "bare_ionisation_energy_eV": 8.53, "bare_electron_affinity_eV": 4.94}, "film": {"formula": "IrO2", "space_group": "P4_2/mnm", "lattice_lengths_A": [4.47, 4.47, 3.159], "face": "(100)", "cells_in_the_ending": 1, "outer_planes_before_relaxing": "O, Ir at 0.9 Å, O at 1.7 Å, O at 2.2 Å", "on_the_relaxed_bare_face": "each element's outermost atom lies at a depth of 0.0 Å for O and 0.9 Å for Ir", "note": "The lattice lengths are the unstrained crystal's, and the bare levels the strained film's.", "bare_work_function_eV": 6.26}, "fit": "4 cells of IrO₂(100) on 3 of TiO₂(101), with [01-1] along [1-1-1], in 58.2 Å² and 180 atoms; the film is strained by +3.7% and −0.8% in the plane and −2.1% along its normal", "values": {"electron_barrier_eV": 0.72, "hole_barrier_eV": 2.87, "work_of_separation_J_per_m2": 1.11, "shortest_distance_across_A": 1.86, "interface_dipole_eV": 0.6}, "standard_errors": {}, "definitions": {"electron_barrier_eV": "The substrate's conduction edge less the Fermi level.", "hole_barrier_eV": "The Fermi level less the substrate's valence edge.", "work_of_separation_J_per_m2": "The energy to part the interface into two relaxed slabs, with the film still strained.", "shortest_distance_across_A": "The shortest distance between an atom of the substrate and one of the film.", "interface_dipole_eV": "How far joining raises the film's levels against the substrate's, from where a common vacuum level puts them."}, "search": ["the learned potential PET-MAD, with D3's dispersion, relaxed 32 placings, and has a work of separation of 0.91 J/m² for this one", "TiO₂ ends, before relaxing and in one cell of its face, in O, TiO at 0.8 Å, TiO at 1.5 Å, O at 2.3 Å", "IrO₂ ends, before relaxing and in one cell of its face, in O, Ir at 0.9 Å, O at 1.7 Å, O at 2.2 Å"], "other_endings": [], "bonding": "shortest distance across 1.86 Å (O–Ti, the film's atom first); contacts within 1.17 times their covalent radii and 0.7 Å of both atoms' shortest: O–Ti 3.4 per nm² at 1.86–1.98 Å, Ir–O 6.9 per nm² at 2.05–2.22 Å, Ir–Ti 1.7 per nm² at 2.66 Å", "structure": {"cell_A": [[1.893, 5.121, 0.0], [-9.463, 5.121, 0.0], [0.0, 0.0, 48.0]], "symbols": "O Ti O O Ti O O Ti O O Ti O O Ti O O Ti O O Ti O O Ti O O Ti O O Ti O O Ti O O Ti O O Ti O O Ti O O Ti O O Ti O O Ti O O Ti O O Ti O O Ti O O Ti O O Ti O O Ti O O Ti O O Ti O O Ti O O Ti O O Ti O O Ti O O Ti O O Ti O O Ti O O Ti O O Ti O O Ti O O Ti O O Ir O O Ir O O Ir O O Ir O O Ir O O Ir O O Ir O O Ir O O Ir O O Ir O O Ir O O Ir O O Ir O O Ir O O Ir O O Ir O O Ir O O Ir O O Ir O O Ir O O Ir O O Ir O O Ir O O Ir O", "substrate_atoms": 108, "positions_from_the_learned_potential_A": [[-5.68, 6.07, 7.17], [-5.68, 7.68, 8.03], [-3.79, 8.18, 7.8], [-7.57, 4.52, 8.58], [-5.69, 4.89, 8.59], [-5.68, 6.75, 9.53], [-5.68, 4.5, 10.63], [-5.67, 6.26, 11.43], [-3.79, 6.66, 11.56], [-5.68, 8.14, 12.11], [-5.68, 3.39, 12.26], [-5.68, 5.23, 12.99], [-3.79, 8.17, 14.16], [-5.68, 4.9, 14.89], [-3.79, 5.26, 15.04], [-5.68, 6.74, 15.63], [-3.79, 7.11, 15.77], [-5.68, 3.83, 16.51], [-3.79, 6.77, 17.68], [-5.68, 3.5, 18.41], [-5.68, 8.99, 18.56], [-5.68, 5.34, 19.15], [-3.79, 5.71, 19.29], [-3.79, 7.55, 20.02], [-3.79, 5.38, 21.2], [-3.79, 7.22, 21.93], [-5.67, 7.56, 22.07], [-5.65, 3.96, 22.6], [-7.55, 4.29, 22.72], [-3.75, 6.15, 23.62], [-7.26, 4.0, 24.64], [-3.83, 5.82, 25.61], [-5.68, 6.14, 25.61], [-4.19, 7.61, 26.84], [-5.78, 8.2, 26.11], [-8.14, 4.72, 26.89], [-0.0, 0.95, 7.17], [-0.0, 2.56, 8.03], [-7.57, 8.18, 7.8], [-0.0, 4.52, 8.58], [-7.58, 10.01, 8.59], [-0.0, 1.63, 9.53], [-7.57, 9.62, 10.63], [0.0, 1.14, 11.43], [-7.57, 6.66, 11.56], [-0.0, 3.02, 12.11], [-7.57, 8.51, 12.26], [-0.0, 0.11, 12.99], [-7.57, 8.17, 14.16], [-7.57, 10.02, 14.89], [-7.57, 5.26, 15.04], [-0.0, 1.62, 15.63], [-7.57, 7.11, 15.77], [-7.57, 8.95, 16.51], [-7.57, 6.77, 17.68], [-7.57, 8.62, 18.41], [0.0, 3.86, 18.56], [-0.0, 0.22, 19.15], [-7.57, 5.71, 19.29], [-7.57, 7.55, 20.02], [-7.57, 5.38, 21.2], [-7.57, 7.22, 21.93], [0.01, 2.49, 22.06], [-7.56, 9.03, 22.75], [-0.04, 4.31, 22.8], [-7.59, 6.09, 23.46], [-0.34, 4.03, 24.66], [-7.65, 5.87, 25.32], [-0.03, 1.31, 25.29], [-7.51, 7.75, 25.57], [0.24, 3.03, 26.31], [0.69, 4.74, 26.69], [-1.9, 6.07, 7.17], [-3.79, 2.56, 8.03], [-1.89, 3.06, 7.8], [-3.79, 4.52, 8.58], [-1.9, 4.89, 8.59], [-1.89, 6.75, 9.53], [-1.89, 4.5, 10.63], [-1.89, 6.26, 11.43], [-1.89, 1.54, 11.56], [-3.79, 3.02, 12.11], [-1.89, 3.39, 12.26], [-1.89, 5.23, 12.99], [-1.89, 3.05, 14.16], [-1.89, 4.9, 14.89], [0.0, 5.26, 15.04], [-1.89, 6.74, 15.63], [-1.89, 1.99, 15.77], [-1.89, 3.83, 16.51], [-1.89, 1.65, 17.68], [-1.89, 3.5, 18.41], [-3.79, 3.86, 18.56], [-1.89, 5.34, 19.15], [0.0, 5.71, 19.29], [-1.89, 2.43, 20.02], [0.0, 5.38, 21.2], [-1.89, 2.1, 21.93], [-3.79, 2.46, 22.14], [-1.93, 3.96, 22.61], [-3.78, 4.36, 22.88], [-1.86, 1.03, 23.49], [-3.78, 4.04, 24.97], [0.04, 5.79, 25.4], [-1.76, 6.49, 25.71], [-1.62, 2.58, 27.02], [-3.41, 3.01, 26.68], [-3.37, 4.88, 27.28], [-7.61, 9.75, 40.83], [-7.09, 8.17, 39.83], [0.7, 3.8, 38.97], [-5.87, 8.94, 38.56], [-8.05, 5.57, 37.65], [-8.31, 7.34, 36.77], [-7.35, 9.9, 36.32], [-7.1, 8.13, 35.45], [0.71, 3.79, 34.6], [-5.92, 8.91, 34.1], [-8.04, 5.58, 33.24], [-8.25, 7.38, 32.41], [-7.29, 9.94, 31.83], [-7.08, 8.14, 31.0], [0.66, 3.7, 30.26], [-5.89, 8.82, 29.51], [-7.88, 5.54, 28.74], [-8.37, 7.38, 27.91], [-5.71, 7.19, 40.83], [-5.19, 5.61, 39.83], [-6.87, 6.36, 38.97], [-3.98, 6.38, 38.56], [-4.26, 8.13, 37.65], [-6.41, 4.78, 36.77], [-5.46, 7.34, 36.32], [-5.21, 5.57, 35.45], [-6.86, 6.35, 34.6], [-4.02, 6.35, 34.1], [-4.26, 8.14, 33.26], [-6.38, 4.82, 32.44], [-5.42, 7.4, 31.85], [-5.22, 5.6, 31.05], [-6.95, 6.32, 30.27], [-4.06, 6.33, 29.63], [-4.06, 8.19, 28.81], [-6.09, 4.94, 28.26], [-3.82, 4.63, 40.83], [-3.3, 3.05, 39.83], [-4.98, 3.8, 38.97], [-2.09, 3.82, 38.56], [-2.37, 5.57, 37.65], [-2.63, 7.34, 36.77], [-3.56, 4.78, 36.32], [-3.31, 3.01, 35.45], [-4.97, 3.79, 34.6], [-2.13, 3.79, 34.1], [-2.37, 5.57, 33.27], [-2.6, 7.36, 32.47], [-3.54, 4.81, 31.9], [-3.34, 3.0, 31.12], [-5.07, 3.73, 30.4], [-2.24, 3.72, 29.7], [-2.37, 5.54, 28.92], [-4.16, 2.35, 28.25], [-1.93, 2.07, 40.83], [0.48, 5.61, 39.83], [-1.19, 6.36, 38.97], [-0.19, 1.26, 38.56], [-0.48, 3.01, 37.65], [-0.74, 4.78, 36.77], [-1.67, 2.22, 36.32], [0.47, 5.57, 35.45], [-1.18, 6.35, 34.6], [-0.24, 1.23, 34.1], [-0.46, 3.01, 33.25], [-0.69, 4.8, 32.42], [-1.63, 2.24, 31.87], [0.48, 5.55, 31.02], [-1.27, 6.3, 30.36], [-0.28, 1.1, 29.54], [-0.53, 2.99, 28.87], [-0.71, 4.86, 28.39]], "relaxed_positions_A": [[-5.68, 6.07, 7.17], [-5.68, 7.68, 8.03], [-3.79, 8.18, 7.8], [-7.57, 4.52, 8.58], [-5.69, 4.89, 8.59], [-5.68, 6.75, 9.53], [-5.68, 4.5, 10.63], [-5.67, 6.26, 11.43], [-3.79, 6.66, 11.56], [-5.68, 8.14, 12.11], [-5.68, 3.39, 12.26], [-5.68, 5.23, 12.99], [-3.79, 8.17, 14.16], [-5.68, 4.9, 14.89], [-3.79, 5.26, 15.04], [-5.68, 6.74, 15.63], [-3.79, 7.11, 15.77], [-5.68, 3.83, 16.51], [-3.79, 6.77, 17.68], [-5.68, 3.5, 18.41], [-5.68, 8.99, 18.56], [-5.68, 5.34, 19.15], [-3.79, 5.71, 19.29], [-3.79, 7.55, 20.02], [-3.79, 5.38, 21.2], [-3.79, 7.22, 21.93], [-5.68, 7.57, 22.06], [-5.65, 3.95, 22.61], [-7.55, 4.29, 22.72], [-3.76, 6.16, 23.61], [-7.26, 3.99, 24.64], [-3.82, 5.83, 25.6], [-5.69, 6.14, 25.59], [-4.21, 7.59, 26.83], [-5.79, 8.19, 26.12], [-8.13, 4.74, 26.88], [-0.0, 0.95, 7.17], [-0.0, 2.56, 8.03], [-7.57, 8.18, 7.8], [-0.0, 4.52, 8.58], [-7.58, 10.01, 8.59], [-0.0, 1.63, 9.53], [-7.57, 9.62, 10.63], [0.0, 1.14, 11.43], [-7.57, 6.66, 11.56], [0.0, 3.02, 12.11], [-7.57, 8.51, 12.26], [0.0, 0.11, 12.99], [-7.57, 8.17, 14.16], [-7.57, 10.02, 14.89], [-7.57, 5.26, 15.04], [0.0, 1.62, 15.63], [-7.57, 7.11, 15.77], [-7.57, 8.95, 16.51], [-7.57, 6.77, 17.68], [-7.57, 8.62, 18.41], [0.0, 3.86, 18.56], [0.0, 0.22, 19.15], [-7.57, 5.71, 19.29], [-7.57, 7.55, 20.02], [-7.57, 5.38, 21.2], [-7.57, 7.22, 21.93], [0.01, 2.49, 22.07], [-7.56, 9.03, 22.76], [-0.03, 4.32, 22.82], [-7.58, 6.08, 23.46], [-0.35, 4.07, 24.68], [-7.63, 5.87, 25.34], [-0.02, 1.34, 25.28], [-7.5, 7.75, 25.54], [0.25, 3.05, 26.28], [0.79, 4.73, 26.65], [-1.9, 6.07, 7.17], [-3.79, 2.56, 8.03], [-1.89, 3.06, 7.8], [-3.79, 4.52, 8.58], [-1.9, 4.89, 8.59], [-1.89, 6.75, 9.53], [-1.89, 4.5, 10.63], [-1.89, 6.26, 11.43], [-1.89, 1.54, 11.56], [-3.79, 3.02, 12.11], [-1.89, 3.39, 12.26], [-1.89, 5.23, 12.99], [-1.89, 3.05, 14.16], [-1.89, 4.9, 14.89], [0.0, 5.26, 15.04], [-1.89, 6.74, 15.63], [-1.89, 1.99, 15.77], [-1.89, 3.83, 16.51], [-1.89, 1.65, 17.68], [-1.89, 3.5, 18.41], [-3.79, 3.86, 18.56], [-1.89, 5.34, 19.15], [0.0, 5.71, 19.29], [-1.89, 2.43, 20.02], [0.0, 5.38, 21.2], [-1.89, 2.1, 21.93], [-3.79, 2.46, 22.13], [-1.93, 3.96, 22.61], [-3.77, 4.36, 22.87], [-1.86, 1.04, 23.5], [-3.77, 4.06, 24.95], [0.08, 5.83, 25.43], [-1.79, 6.5, 25.69], [-1.63, 2.55, 26.96], [-3.41, 3.01, 26.65], [-3.39, 4.88, 27.25], [-7.59, 9.81, 40.76], [-7.07, 8.23, 39.76], [0.72, 3.86, 38.91], [-5.85, 9.0, 38.49], [-8.03, 5.63, 37.58], [-8.29, 7.39, 36.7], [-7.33, 9.96, 36.25], [-7.08, 8.18, 35.38], [0.73, 3.84, 34.54], [-5.9, 8.97, 34.03], [-8.03, 5.63, 33.18], [-8.25, 7.43, 32.35], [-7.29, 9.99, 31.79], [-7.07, 8.19, 30.96], [0.68, 3.78, 30.19], [-5.87, 8.88, 29.51], [-7.88, 5.58, 28.73], [-8.35, 7.42, 27.9], [-5.69, 7.25, 40.76], [-5.18, 5.67, 39.76], [-6.85, 6.42, 38.91], [-3.96, 6.44, 38.49], [-4.24, 8.19, 37.58], [-6.39, 4.83, 36.7], [-5.44, 7.4, 36.25], [-5.19, 5.62, 35.38], [-6.84, 6.41, 34.54], [-4.0, 6.41, 34.03], [-4.25, 8.19, 33.2], [-6.37, 4.87, 32.38], [-5.42, 7.44, 31.82], [-5.2, 5.65, 31.01], [-6.92, 6.38, 30.24], [-4.03, 6.4, 29.61], [-4.07, 8.23, 28.79], [-6.07, 4.99, 28.23], [-3.8, 4.69, 40.76], [-3.28, 3.11, 39.76], [-4.96, 3.86, 38.91], [-2.07, 3.88, 38.49], [-2.35, 5.63, 37.58], [-2.61, 7.39, 36.7], [-3.54, 4.84, 36.25], [-3.29, 3.06, 35.38], [-4.95, 3.84, 34.54], [-2.11, 3.85, 34.03], [-2.35, 5.63, 33.21], [-2.6, 7.41, 32.41], [-3.54, 4.86, 31.85], [-3.33, 3.05, 31.07], [-5.05, 3.81, 30.34], [-2.22, 3.76, 29.66], [-2.37, 5.58, 28.89], [-4.16, 2.4, 28.24], [-1.91, 2.13, 40.76], [0.5, 5.67, 39.76], [-1.17, 6.42, 38.91], [-0.18, 1.31, 38.49], [-0.46, 3.06, 37.58], [-0.72, 4.83, 36.7], [-1.65, 2.28, 36.25], [0.49, 5.62, 35.38], [-1.16, 6.41, 34.54], [-0.22, 1.29, 34.03], [-0.45, 3.07, 33.19], [-0.67, 4.86, 32.37], [-1.62, 2.28, 31.82], [0.49, 5.61, 30.97], [-1.24, 6.34, 30.3], [-0.26, 1.16, 29.5], [-0.53, 3.04, 28.83], [-0.76, 4.9, 28.23]], "largest_force_eV_per_A": 0.227}, "run_times": ["structure search with the learned potential PET-MAD and D3 (180 atoms): 380 s on 16 vCPUs (Intel Xeon).", "r²SCAN+rVV10 potentials and edges of a bulk crystal in our DFT code (6 atoms): 7 s on 16 vCPUs (Intel Xeon).", "HSE06 band edges of a bulk crystal in our DFT code (6 atoms): 8 s on 16 vCPUs (AMD EPYC).", "r²SCAN+rVV10 relaxation of a slab in our DFT code, 3 runs (72 to 180 atoms): 69 to 1,274 s each on 16 vCPUs (AMD EPYC).", "r²SCAN+rVV10 single point of a slab in our DFT code (180 atoms): 206 s on 60 vCPUs (Intel Xeon).", "r²SCAN+rVV10 single point of a slab in our DFT code, 2 runs (72 to 108 atoms): 46 to 94 s each on 16 vCPUs (AMD EPYC)."]}